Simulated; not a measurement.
{"subject": "The ideal tensile strength of the Σ5 (210)[001] symmetric tilt boundary of Cu (fcc), with B as an interstitial", "series": ["Tensile strength of the Σ5 (210)[001] symmetric tilt boundary of Cu (fcc) with guests, at 7.0 atoms per nm²", "Tensile strength of grain boundaries of Cu (fcc) with B"], "method": "Plane-wave PAW DFT in VASP 6.6.1 (our patched build, which its runs name), at 0 K, without vibrations or spin–orbit coupling. A periodic bicrystal is stretched along its boundaries' normal, with its width held at the bulk's and no shear strain, and its atoms are relaxed at each step. The strength is the highest normal stress on that path. r²SCAN, PBEsol and RPBE each have a path of their own, on their own lattice and with their own random shaking. The cell is too small for a crack or a dislocation to start locally, so this is an ideal strength, far above a real one. The cell has 30 sites, is 3.6 Å across at its narrowest, and has two equivalent boundaries about 12 Å apart. Their starting form was proposed by a search on potentials, relaxed by DFT in our DFT code, and scaled to VASP's lattice. Strains count from that clean cell's height. Each boundary has one B atom for every 0.14 nm², started at the site that was lowest for it in a wider cell, though another may be lower at this coverage. Whether so much would gather there isn't tested. A large guest's path starts compressed, and that of a small one on a site may start stretched. The clean boundary is pulled in the same cell, which may be wider than its smallest repeat, and so weaker. The steps are of 3% strain, until the stress has fallen by a fifth, or for three steps after its highest. A bicrystal goes on past such a fall while it has slid more than it has opened, and for up to six steps after its highest while its stress is rising again. Two more, of 1.5% and 0.75%, then start from the highest point so far, and from any earlier peak that it fell a fifth from. Each step's start is shaken by 0.02 Å, and relaxed without symmetry, by an optimiser of ours, to 0.008 eV/Å, or until its stress is 30% under the highest. So a stress that is marked as not fully relaxed shows only where we stopped, and might have fallen to nothing. No test for saddles follows, and the highest point usually lies slightly past an instability. The datasets are B and Cu, the cutoff is 450 eV, and the Gaussian smearing is 0.15 eV. The bicrystal's mesh is 9×7×1. Stresses are corrected for the basis's own (Pulay) stress, which was found from the bulk's energies, and is +0.9 GPa in r²SCAN. The k-points that are listed for the lattice's runs are counted before the crystal's symmetry reduced them. The paths have no spin.", "known_errors": "In our tests, other shaking and a finer k-mesh changed 15 strengths of six boundaries by a median 2%, but one by over 10% (Cu with Bi), and moved Cu's stresses before the peak by up to 9% of its strength, and Al's by about 5%. Merely rerunning an Ir boundary that rearranges changed its strength by up to 12%. Doubling the cell's narrow side lowered the strength of Mo's Σ5 (310) by 11%, and made the Σ3 (111) of Mo and W give way sooner too, but didn't change that of NiAl's Σ5 (310). A second code, our DFT code, with the unstretched cell's height and shear relaxed, gave seven r²SCAN strengths from 5% lower to 0.5% higher. ", "lab_check": "This sort passed its lab check, of the sign of a guest's effect in metals, but with no margin. By the median of two or three boundaries, r²SCAN had the right sign for 36 of 37 pairs of guest and metal that mechanical tests find embrittled, and for 4 of 6 that they find strengthened. Three of those six changes are within 2% of zero, and it wrongly has Th weaken Ir by about 30%. Two more pairs had too few values. Most of the measurements are loose, and the strengths' sizes are unchecked.", "the_clean_boundary": {"strain_percent_and_stress_GPa": {"r²SCAN": [[0.0, 0.1], [3.0, 5.1], [6.0, 9.4], [9.0, 12.8], [12.0, 15.6], [15.0, 17.8], [16.5, 18.8], [17.25, 19.2], [18.0, 10.7, "not fully relaxed"]], "PBEsol": [[0.0, 0.2], [3.0, 5.4], [6.0, 9.8], [9.0, 13.3], [12.0, 16.2], [15.0, 18.5], [18.0, 20.2], [21.0, 21.4], [21.75, 14.6, "not fully relaxed"], [22.5, 15.1, "not fully relaxed"], [24.0, 14.5, "not fully relaxed"]], "RPBE": [[0.0, -0.2], [3.0, 3.8], [6.0, 7.1], [9.0, 9.7], [12.0, 11.7], [15.0, 13.4], [18.0, 14.8], [18.75, 9.6, "not fully relaxed"], [19.5, 9.9, "not fully relaxed"], [21.0, 9.8, "not fully relaxed"]]}, "strength_GPa": {"r²SCAN": 19.2, "PBEsol": 21.4, "RPBE": 14.8}, "r²SCAN_at_the_highest_stress": {"mean_sideways_stress_GPa": 13.2, "shear_stress_on_the_plane_GPa": 0.0}, "r²SCAN_structures": {"most_stretched_bond": {"atoms": "Cu–Cu", "length_A": {"at_0_percent": 2.66, "at_the_highest_stress": 3.28}, "its_nearer_atom_from_a_boundary_A": 0.0}, "roomiest_hole": {"at_0_percent": {"radius_to_the_nearest_nucleus_A": 2.0, "that_atom's_first_distance_from_a_boundary_A": 2}, "at_the_highest_stress": {"radius_to_the_nearest_nucleus_A": 2.3, "that_atom's_first_distance_from_a_boundary_A": 0}, "at_18_percent_not_fully_relaxed": {"radius_to_the_nearest_nucleus_A": 2.9, "that_atom's_first_distance_from_a_boundary_A": 2}}, "largest_sideways_slip_between_neighbours_A": {"at_the_highest_stress": 0.1, "at_18_percent_not_fully_relaxed": 0.7}}}, "the_boundary_with_B": {"strain_percent_and_stress_GPa": {"r²SCAN": [[0.0, -4.0], [3.0, 2.7], [6.0, 8.3], [9.0, 12.9], [12.0, 16.1], [15.0, 18.3], [18.0, 19.7], [21.0, 20.7], [24.0, 21.3], [25.5, 21.6], [26.25, 21.6], [27.0, 14.8, "not fully relaxed"]], "PBEsol": [[0.0, -4.1], [3.0, 2.8], [6.0, 8.6], [9.0, 13.3], [12.0, 16.7], [15.0, 18.9], [18.0, 20.3], [21.0, 21.4], [24.0, 22.1], [27.0, 22.6], [28.5, 22.7], [29.25, 15.3, "not fully relaxed"], [30.0, 15.2, "not fully relaxed"]], "RPBE": [[0.0, -2.6], [3.0, 2.6], [6.0, 6.9], [9.0, 10.3], [12.0, 12.7], [15.0, 14.2], [18.0, 15.1], [21.0, 15.8], [24.0, 16.3], [25.5, 16.4], [26.25, 10.6, "not fully relaxed"], [27.0, 11.4, "not fully relaxed"]]}, "strength_GPa": {"r²SCAN": 21.6, "PBEsol": 22.7, "RPBE": 16.4}, "r²SCAN_at_the_highest_stress": {"mean_sideways_stress_GPa": 17.2, "shear_stress_on_the_plane_GPa": 0.0}, "r²SCAN_structures": {"most_stretched_bond": {"atoms": "Cu–Cu", "length_A": {"at_0_percent": 2.44, "at_the_highest_stress": 3.22}, "its_nearer_atom_from_a_boundary_A": 1.2}, "roomiest_hole": {"at_0_percent": {"radius_to_the_nearest_nucleus_A": 1.8, "that_atom's_first_distance_from_a_boundary_A": 0}, "at_the_highest_stress": {"radius_to_the_nearest_nucleus_A": 1.8, "that_atom's_first_distance_from_a_boundary_A": 1}, "at_27_percent_not_fully_relaxed": {"radius_to_the_nearest_nucleus_A": 2.7, "that_atom's_first_distance_from_a_boundary_A": 3}}, "largest_sideways_slip_between_neighbours_A": {"at_the_highest_stress": 0.3, "at_27_percent_not_fully_relaxed": 1.4}}}, "result": {"strength_GPa": {"r²SCAN": 21.6, "PBEsol": 22.7, "RPBE": 16.4}, "change_from_the_clean_boundary_percent": {"r²SCAN": 12.9, "PBEsol": 6.0, "RPBE": 10.8}, "agreement": "The methods span 28% of the highest strength. In r²SCAN and RPBE it's stronger than the clean boundary. In PBEsol it's within 10% of the clean boundary, which is too close to tell."}, "structure": {"about": "The bicrystal at its highest stress, relaxed in r²SCAN, in Cartesian Å. Its boundaries began near 0.5 and 0.0 of its height.", "cell": [[3.583, 0.0, 0.0], [-1.791, 4.006, 0.0], [0.0, 0.0, 31.228]], "atoms": ["Cu 0.90 0.13 0.00", "Cu 0.90 2.46 1.26", "Cu 2.69 0.90 2.14", "Cu -0.88 3.25 3.40", "Cu 0.91 1.63 4.37", "Cu 0.91 4.02 5.35", "Cu -0.88 2.41 6.36", "Cu 0.91 0.80 7.32", "Cu 0.91 3.21 8.33", "Cu 2.70 1.60 9.29", "Cu 0.90 -0.01 10.30", "Cu 0.90 2.38 11.28", "Cu 2.69 0.76 12.24", "Cu -0.88 3.12 13.49", "Cu 0.91 1.56 14.36", "Cu 0.91 3.89 15.61", "Cu 0.90 1.56 16.86", "Cu -0.89 3.12 17.75", "Cu 2.69 0.76 19.00", "Cu 0.89 2.38 19.96", "Cu 0.89 -0.01 20.94", "Cu 2.69 1.59 21.95", "Cu 0.90 3.21 22.92", "Cu 0.90 0.80 23.93", "Cu -0.89 2.41 24.89", "Cu 0.90 4.02 25.90", "Cu 0.90 1.63 26.88", "Cu -0.89 3.25 27.85", "Cu 2.69 0.90 29.11", "Cu 0.90 2.46 29.98", "B -0.89 2.26 15.62", "B 2.70 1.75 0.01"]}, "run_times": ["r²SCAN stresses of the perfect crystal, for its lattice, in VASP (1 atoms): 138 s on 16 vCPUs (AMD EPYC).", "PBEsol stresses of the perfect crystal, for its lattice, in VASP (1 atoms): 50 s on 16 vCPUs (AMD EPYC).", "RPBE stresses of the perfect crystal, for its lattice, in VASP (1 atoms): 86 s on 16 vCPUs (AMD EPYC).", "r²SCAN relaxation in VASP, 21 runs (30 to 32 atoms): 1,183 to 6,755 s each on 32 vCPUs (AMD EPYC, Intel Xeon).", "PBEsol relaxation in VASP, 24 runs (30 to 32 atoms): 342 to 2,182 s each on 32 vCPUs (AMD EPYC, Intel Xeon).", "RPBE relaxation in VASP, 22 runs (30 to 32 atoms): 472 to 2,924 s each on 32 vCPUs (AMD EPYC, Intel Xeon)."]}